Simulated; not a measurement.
{"material": "Cmc2₁ BaZnF₄(010) on I-42d CuBS₂(110)", "family": "junctions of semiconductors and insulators", "design": {"substrate": "CuBS2", "film": "BaZnF4", "fit": 1}, "method": "One abrupt interface between two stoichiometric slabs in vacuum, at 0 K, with the film strained to the substrate. Indices are on the axes of each space group's standard setting. Each crystal was relaxed beforehand in r²SCAN+rVV10 in VASP. The learned potential PET-MAD ranked its faces and endings, and with D3 chose the arrangement, and but for magnetic metals and some other magnets set the film's thinning and inner displacements and each slab's far face, which DFT holds as they are. r²SCAN+rVV10 in our DFT code (PAW, 480 eV, dipole correction) relaxed up to 6 Å on each side of the interface, and the same atoms of each slab alone, for up to three pairs of endings. The values are those of the pair with the highest work of separation less the cost of its two cuts, which is the potential's less what the bare slabs gain in DFT. Band edges are those of the unstrained bulk crystals in HSE06, plus any spin–orbit shift from r²SCAN in VASP, lined up by the atoms' potentials in each slab's middle, and followed to the interface along any field there.", "check_against_measurements": {"summary": "The valence offsets were compared with published measurements on 103 pairs, whatever face was measured, and the conduction offsets on 40, many of them derived from measured gaps. They were 0.91 and 0.93 eV off (root mean square). Half of the valence offsets were within 0.38 eV, but 19 missed by over 1 eV, and the worst by 3.9 eV. Sorted afterwards, those with a face that is said to be made neutral by a partly filled plane, or with a warning of a field, did no better than predicting no change, and those with a gap of over 6 eV were about 1.2 eV off. The work and the dipole are unchecked. About a fifth of the library was added after this comparison: most of its magnets, ordered alloys and semimetals, every crystal of over 24 atoms, and those with Pr, Nd or a noble gas.", "properties": {"valence offset": {"bar": "missed, with a mean error in a change of 0.92 eV, against a bar of 0.35 and 1.76 for predicting no change", "least_change_taken_as_resolved": "0.95 eV"}, "conduction offset": {"bar": "missed, with a mean error in a change of 0.70 eV, against a bar of 0.35 and 1.42 for predicting no change", "least_change_taken_as_resolved": "0.95 eV"}}}, "known_limit": "Our DFT code often warns that a k-mesh, which is shifted off Γ, lacks the crystal's symmetry. For 107 bulk crystals with that warning, the HSE06 gaps were within 0.1 eV of VASP's. Its effect on the slabs is untested.", "warnings": ["Nothing tests how far the two crystals would react in time, or whether this interface could be grown. Other faces, endings or oxygen contents can give very different values."], "substrate": {"formula": "CuBS2", "space_group": "I-42d", "lattice_lengths_A": [4.974, 4.974, 9.012], "face": "(110)", "cells_in_the_ending": 1, "outer_planes_before_relaxing": "CuBS, S at 0.4 Å, CuBS at 1.9 Å, S at 2.1 Å", "on_the_relaxed_bare_face": "each element's outermost atom lies at a depth of 0.0 Å for S, 0.8 Å for Cu and 1.0 Å for B", "hse06_gap_eV": 2.74, "r2scan_rvv10_gap_without_spin_orbit_coupling_eV": 1.91, "spin_orbit_coupling_included": true, "bare_ionisation_energy_eV": 6.03, "bare_electron_affinity_eV": 3.29}, "film": {"formula": "BaZnF4", "space_group": "Cmc2_1", "lattice_lengths_A": [4.213, 14.326, 5.765], "face": "(010)", "cells_in_the_ending": 1, "outer_planes_before_relaxing": "F, F at 0.4 Å, Ba at 0.8 Å, ZnF at 1.7 Å", "on_the_relaxed_bare_face": "each element's outermost atom lies at a depth of 0.0 Å for F, 0.9 Å for Ba and 1.5 Å for Zn", "note": "The lattice lengths are the unstrained crystal's, and the bare levels the strained film's.", "hse06_gap_eV": 7.17, "r2scan_rvv10_gap_without_spin_orbit_coupling_eV": 5.39, "spin_orbit_coupling_included": true, "bare_ionisation_energy_eV": 9.16, "bare_electron_affinity_eV": 2.0}, "fit": "4 cells of BaZnF₄(010) on 3 of CuBS₂(110), with [10-1] along [1-10], in 95.1 Å² and 276 atoms; the film is strained by +1.8% and −3.8% in the plane and +1.2% along its normal", "values": {"valence_offset_eV": -2.99, "conduction_offset_eV": 1.44, "work_of_separation_J_per_m2": 0.26, "shortest_distance_across_A": 2.87, "interface_dipole_eV": 0.14, "alignment": "straddling (type I), with the lower conduction edge in CuBS₂ and the higher valence edge in CuBS₂"}, "standard_errors": {}, "definitions": {"valence_offset_eV": "The film's valence edge less the substrate's.", "conduction_offset_eV": "The film's conduction edge less the substrate's.", "work_of_separation_J_per_m2": "The energy to part the interface into two relaxed slabs, with the film still strained.", "shortest_distance_across_A": "The shortest distance between an atom of the substrate and one of the film.", "interface_dipole_eV": "How far joining raises the film's levels against the substrate's, from where a common vacuum level puts them."}, "search": ["the learned potential PET-MAD, with D3's dispersion, relaxed 32 placings, and has a work of separation of 0.27 J/m² for this one", "CuBS₂ ends, before relaxing and in one cell of its face, in CuBS, S at 0.4 Å, CuBS at 1.9 Å, S at 2.1 Å", "BaZnF₄ ends, before relaxing and in one cell of its face, in F, F at 0.4 Å, Ba at 0.8 Å, ZnF at 1.7 Å"], "other_endings": [], "bonding": "shortest distance across 2.87 Å (F–Cu, the film's atom first); contacts within 1.17 times their covalent radii and 0.7 Å of both atoms' shortest: Ba–S 3.2 per nm² at 3.25–3.49 Å, Ba–Cu 1.1 per nm² at 4.00 Å", "structure": {"cell_A": [[4.329, 5.545, 0.0], [-12.82, 5.545, 0.0], [0.0, 0.0, 56.0]], "symbols": "S Cu B S S Cu B S S Cu B S S Cu B S S Cu B S S Cu B S S Cu B S S Cu B S S Cu B S S Cu B S S Cu B S S Cu B S S Cu B S S Cu B S S Cu B S S Cu B S S Cu B S S Cu B S S Cu B S S Cu B S S Cu B S S Cu B S S Cu B S S Cu B S S Cu B S S Cu B S S Cu B S S Cu B S S Cu B S S Cu B S S Cu B S S Cu B S S Cu B S F F Ba Zn F F F F Zn Ba F F F F Ba Zn F F F F Zn Ba F F F F Ba Zn F F F F Zn Ba F F F F Ba Zn F F F F Zn Ba F F F F Ba Zn F F F F Zn Ba F F F F Ba Zn F F F F Zn Ba F F F F Ba Zn F F F F Zn Ba F F F F Ba Zn F F F F Zn Ba F F F F Ba Zn F F F F Zn Ba F F F F Ba Zn F F F F Zn Ba F F F F Ba Zn F F F F Zn Ba F F F F Ba Zn F F F F Zn Ba F F", "substrate_atoms": 132, "positions_from_the_learned_potential_A": [[-5.33, 6.14, 7.53], [-4.69, 8.1, 8.32], [-6.69, 5.46, 8.46], [-7.01, 3.59, 8.15], [-2.21, 6.33, 9.56], [-4.45, 5.57, 9.56], [-7.77, 8.27, 9.75], [-5.94, 8.87, 9.98], [-7.41, 3.3, 11.33], [-7.1, 5.52, 11.53], [-4.94, 8.32, 11.53], [-5.02, 6.39, 11.68], [-5.71, 9.16, 13.09], [-7.8, 8.32, 13.27], [-4.25, 5.55, 13.27], [-2.39, 6.09, 13.46], [-5.25, 6.09, 14.85], [-4.94, 8.32, 15.03], [-7.1, 5.55, 15.03], [-7.18, 3.61, 15.22], [-2.16, 6.39, 16.61], [-4.25, 5.55, 16.79], [-7.8, 8.32, 16.79], [-5.94, 8.86, 16.98], [-7.41, 3.32, 18.36], [-7.1, 5.55, 18.55], [-4.94, 8.32, 18.55], [-5.02, 6.39, 18.74], [-5.71, 9.16, 20.12], [-7.8, 8.32, 20.31], [-4.25, 5.55, 20.31], [-2.39, 6.09, 20.49], [-5.26, 6.09, 21.89], [-4.92, 8.32, 22.06], [-7.11, 5.54, 22.06], [-7.17, 3.61, 22.26], [-2.17, 6.38, 23.61], [-10.02, 5.71, 23.99], [-7.76, 8.31, 23.83], [-5.92, 8.94, 24.03], [-3.03, 8.69, 25.45], [-6.88, 5.34, 25.28], [-4.77, 7.97, 25.11], [-5.09, 6.44, 25.97], [-11.05, 6.14, 7.53], [-10.41, 8.1, 8.32], [-12.4, 5.46, 8.46], [-8.4, 9.14, 8.15], [-7.92, 6.33, 9.56], [-10.17, 5.57, 9.56], [-0.67, 2.72, 9.75], [1.16, 3.33, 9.98], [-8.79, 8.84, 11.33], [-8.49, 11.07, 11.53], [-10.65, 8.32, 11.53], [-10.73, 6.39, 11.68], [1.39, 3.61, 13.09], [-0.69, 2.77, 13.27], [-9.96, 5.55, 13.27], [-8.11, 6.09, 13.46], [-10.96, 6.09, 14.85], [-10.66, 8.32, 15.03], [0.0, 0.0, 15.03], [-8.57, 9.16, 15.22], [-7.88, 6.39, 16.61], [-9.96, 5.55, 16.79], [-0.69, 2.77, 16.79], [1.16, 3.32, 16.98], [-8.8, 8.86, 18.36], [0.0, 0.0, 18.55], [-10.66, 8.32, 18.55], [-10.74, 6.39, 18.74], [1.39, 3.61, 20.12], [-0.69, 2.77, 20.31], [-9.96, 5.55, 20.31], [-8.11, 6.09, 20.49], [-10.97, 6.09, 21.9], [-10.64, 8.32, 22.06], [4.32, 5.54, 22.06], [-8.56, 9.16, 22.25], [-7.89, 6.39, 23.6], [1.41, 5.72, 23.97], [-0.64, 2.76, 23.84], [1.2, 3.39, 24.02], [-8.74, 8.69, 25.43], [-8.32, 10.89, 25.36], [-10.47, 7.96, 25.11], [-10.84, 6.45, 25.97], [0.38, 6.14, 7.53], [-3.3, 2.56, 8.32], [-0.97, 5.46, 8.46], [-1.3, 3.59, 8.15], [-0.82, 0.78, 9.56], [1.27, 5.57, 9.56], [-2.05, 8.27, 9.75], [-4.55, 3.33, 9.98], [-1.69, 3.3, 11.33], [-1.38, 5.52, 11.53], [-3.55, 2.78, 11.53], [0.7, 6.39, 11.68], [-4.33, 3.61, 13.09], [-6.41, 2.77, 13.27], [1.47, 5.55, 13.27], [-1.0, 0.55, 13.46], [0.47, 6.09, 14.85], [-3.55, 2.77, 15.03], [-1.39, 5.55, 15.03], [-1.47, 3.61, 15.22], [-0.77, 0.84, 16.61], [1.47, 5.55, 16.79], [-6.41, 2.77, 16.79], [-4.55, 3.32, 16.98], [-1.7, 3.32, 18.36], [-1.39, 5.55, 18.55], [-3.55, 2.77, 18.55], [0.7, 6.39, 18.74], [-4.33, 3.61, 20.12], [-2.08, 8.32, 20.31], [1.47, 5.55, 20.31], [-1.0, 0.55, 20.49], [0.47, 6.09, 21.89], [-3.53, 2.77, 22.06], [-1.39, 5.54, 22.06], [-1.45, 3.61, 22.26], [-0.77, 0.84, 23.62], [-4.32, 5.71, 23.97], [-6.37, 2.76, 23.84], [-4.53, 3.39, 24.02], [-1.63, 3.16, 25.45], [-1.12, 5.33, 25.27], [-3.36, 2.43, 25.1], [0.63, 6.46, 25.97], [-0.06, 2.05, 48.47], [-0.05, 4.74, 48.06], [-2.2, 3.4, 47.54], [-0.07, 0.79, 47.0], [2.11, 6.32, 46.78], [-0.06, 2.56, 45.93], [-0.04, 5.4, 45.24], [-2.2, 3.6, 44.48], [-0.05, 3.63, 44.3], [2.11, 6.23, 43.5], [-0.08, 2.13, 43.09], [-0.03, 4.81, 42.71], [-10.74, 7.58, 41.26], [-2.2, 4.9, 40.89], [-0.06, 3.46, 40.47], [2.12, 6.4, 39.66], [-0.07, 0.85, 39.5], [-2.19, 2.68, 38.78], [2.11, 5.45, 37.95], [-0.05, 3.62, 37.22], [2.1, 3.63, 37.06], [-0.08, 0.69, 36.25], [-2.22, 2.13, 35.84], [-2.18, 4.81, 35.46], [-0.06, 2.03, 34.01], [-0.06, 4.9, 33.64], [-2.21, 3.47, 33.21], [-0.09, 0.86, 32.42], [2.11, 6.38, 32.25], [-0.03, 2.62, 31.47], [-0.03, 5.34, 30.77], [2.09, 3.56, 29.87], [-0.07, 3.56, 29.72], [-10.74, 6.23, 29.24], [-0.07, 1.96, 28.65], [-0.12, 4.78, 28.22], [-4.31, 7.6, 48.47], [-8.63, 4.74, 48.06], [-6.45, 8.95, 47.54], [-4.32, 6.34, 47.0], [-6.47, 6.32, 46.78], [-4.3, 8.11, 45.93], [-8.62, 5.4, 45.24], [-6.44, 9.15, 44.48], [-4.3, 9.18, 44.3], [-6.47, 6.23, 43.5], [-4.33, 7.67, 43.09], [-8.61, 4.81, 42.71], [-2.16, 7.58, 41.26], [-10.78, 4.9, 40.89], [-4.31, 9.01, 40.47], [-6.46, 6.4, 39.66], [-4.32, 6.39, 39.5], [-6.44, 8.22, 38.78], [-6.47, 5.45, 37.95], [-4.3, 9.17, 37.22], [-6.47, 3.63, 37.06], [-4.32, 6.23, 36.25], [-6.47, 7.67, 35.84], [-10.75, 4.81, 35.46], [-4.31, 7.58, 34.01], [-8.63, 4.9, 33.64], [-6.45, 9.02, 33.2], [-4.32, 6.41, 32.43], [-6.47, 6.38, 32.23], [-4.33, 8.18, 31.48], [-8.61, 5.34, 30.79], [-6.5, 3.55, 29.97], [-4.3, 9.14, 29.73], [-2.22, 6.16, 29.18], [-4.32, 7.52, 28.7], [-8.59, 4.83, 28.23], [-4.35, 2.05, 48.47], [-4.34, 4.74, 48.06], [-6.49, 3.4, 47.54], [-0.03, 6.34, 47.0], [-2.18, 6.32, 46.78], [-4.34, 2.56, 45.93], [-4.33, 5.4, 45.24], [-6.49, 3.6, 44.48], [-4.34, 3.63, 44.3], [-2.18, 6.23, 43.5], [-4.37, 2.13, 43.09], [-4.32, 4.81, 42.71], [-2.2, 2.03, 41.26], [-6.49, 4.9, 40.89], [-4.35, 3.46, 40.47], [-2.17, 6.4, 39.66], [-0.03, 6.39, 39.5], [-2.15, 8.22, 38.78], [-2.18, 5.45, 37.95], [-4.34, 3.62, 37.22], [-2.19, 3.63, 37.06], [-0.04, 6.23, 36.25], [-2.18, 7.67, 35.84], [-6.46, 4.81, 35.46], [-4.35, 2.03, 34.01], [-4.35, 4.9, 33.64], [-6.49, 3.47, 33.21], [-0.03, 6.4, 32.42], [-2.18, 6.37, 32.22], [-4.35, 2.64, 31.51], [-4.33, 5.34, 30.79], [-2.21, 3.52, 29.95], [-4.36, 3.56, 29.76], [2.09, 6.19, 29.1], [-4.41, 1.95, 28.72], [-4.32, 4.77, 28.27], [-8.6, 7.6, 48.47], [-8.59, 10.29, 48.06], [2.08, 3.4, 47.54], [-8.61, 6.34, 47.0], [-10.75, 6.32, 46.78], [-8.59, 8.11, 45.93], [-8.57, 10.95, 45.24], [2.09, 3.6, 44.48], [-8.59, 9.18, 44.3], [-10.76, 6.23, 43.5], [-8.61, 7.67, 43.09], [-8.57, 10.35, 42.71], [-6.45, 7.58, 41.26], [2.08, 4.9, 40.89], [-8.59, 9.01, 40.47], [-10.74, 6.4, 39.66], [-8.61, 6.39, 39.5], [-10.73, 8.22, 38.78], [-10.75, 5.45, 37.95], [-8.59, 9.17, 37.22], [-6.43, 9.18, 37.06], [-8.61, 6.23, 36.25], [-10.76, 7.67, 35.84], [2.11, 4.81, 35.46], [-8.59, 7.58, 34.01], [-8.59, 10.44, 33.64], [2.08, 3.47, 33.21], [-8.61, 6.41, 32.43], [-10.76, 6.36, 32.23], [-8.62, 8.17, 31.45], [-8.6, 10.89, 30.76], [-6.45, 9.12, 29.93], [-8.58, 9.15, 29.69], [-6.47, 6.2, 29.2], [-8.59, 7.54, 28.65], [-8.59, 10.39, 28.17]], "relaxed_positions_A": [[-5.33, 6.14, 7.53], [-4.69, 8.1, 8.32], [-6.69, 5.46, 8.46], [-7.01, 3.59, 8.15], [-2.21, 6.33, 9.56], [-4.45, 5.57, 9.56], [-7.77, 8.27, 9.75], [-5.94, 8.87, 9.98], [-7.41, 3.3, 11.33], [-7.1, 5.52, 11.53], [-4.94, 8.32, 11.53], [-5.02, 6.39, 11.68], [-5.71, 9.16, 13.09], [-7.8, 8.32, 13.27], [-4.25, 5.55, 13.27], [-2.39, 6.09, 13.46], [-5.25, 6.09, 14.85], [-4.94, 8.32, 15.03], [-7.1, 5.55, 15.03], [-7.18, 3.61, 15.22], [-2.16, 6.39, 16.61], [-4.25, 5.55, 16.79], [-7.8, 8.32, 16.79], [-5.94, 8.86, 16.98], [-7.41, 3.32, 18.36], [-7.1, 5.55, 18.55], [-4.94, 8.32, 18.55], [-5.02, 6.39, 18.74], [-5.71, 9.16, 20.12], [-7.8, 8.32, 20.31], [-4.25, 5.55, 20.31], [-2.39, 6.09, 20.49], [-5.25, 6.09, 21.9], [-4.92, 8.32, 22.06], [-7.11, 5.53, 22.06], [-7.17, 3.6, 22.25], [-2.17, 6.38, 23.62], [-10.03, 5.72, 24.04], [-7.75, 8.32, 23.82], [-5.91, 8.95, 24.01], [-3.03, 8.7, 25.43], [-6.88, 5.36, 25.31], [-4.76, 7.95, 25.1], [-5.09, 6.45, 26.01], [-11.05, 6.14, 7.53], [-10.41, 8.1, 8.32], [-12.4, 5.46, 8.46], [-8.4, 9.14, 8.15], [-7.92, 6.33, 9.56], [-10.17, 5.57, 9.56], [-0.67, 2.72, 9.75], [1.16, 3.33, 9.98], [-8.79, 8.84, 11.33], [-8.49, 11.07, 11.53], [-10.65, 8.32, 11.53], [-10.73, 6.39, 11.68], [1.39, 3.61, 13.09], [-0.69, 2.77, 13.27], [-9.96, 5.55, 13.27], [-8.11, 6.09, 13.46], [-10.96, 6.09, 14.85], [-10.66, 8.32, 15.03], [0.0, 0.0, 15.03], [-8.57, 9.16, 15.22], [-7.88, 6.39, 16.61], [-9.96, 5.55, 16.79], [-0.69, 2.77, 16.79], [1.16, 3.32, 16.98], [-8.8, 8.86, 18.36], [0.0, 0.0, 18.55], [-10.66, 8.32, 18.55], [-10.74, 6.39, 18.74], [1.39, 3.61, 20.12], [-0.69, 2.77, 20.31], [-9.96, 5.55, 20.31], [-8.11, 6.09, 20.49], [-10.96, 6.09, 21.9], [-10.64, 8.32, 22.05], [4.32, 5.53, 22.06], [-8.56, 9.15, 22.25], [-7.88, 6.38, 23.61], [1.4, 5.72, 24.02], [-0.64, 2.76, 23.83], [1.2, 3.39, 24.01], [-8.74, 8.68, 25.43], [-8.33, 10.89, 25.38], [-10.47, 7.94, 25.09], [-10.85, 6.45, 26.01], [0.38, 6.14, 7.53], [-3.3, 2.56, 8.32], [-0.97, 5.46, 8.46], [-1.3, 3.59, 8.15], [-0.82, 0.78, 9.56], [1.27, 5.57, 9.56], [-2.05, 8.27, 9.75], [-4.55, 3.33, 9.98], [-1.69, 3.3, 11.33], [-1.38, 5.52, 11.53], [-3.55, 2.78, 11.53], [0.7, 6.39, 11.68], [-4.33, 3.61, 13.09], [-6.41, 2.77, 13.27], [1.47, 5.55, 13.27], [-1.0, 0.55, 13.46], [0.47, 6.09, 14.85], [-3.55, 2.77, 15.03], [-1.39, 5.55, 15.03], [-1.47, 3.61, 15.22], [-0.77, 0.84, 16.61], [1.47, 5.55, 16.79], [-6.41, 2.77, 16.79], [-4.55, 3.32, 16.98], [-1.7, 3.32, 18.36], [-1.39, 5.55, 18.55], [-3.55, 2.77, 18.55], [0.7, 6.39, 18.74], [-4.33, 3.61, 20.12], [-2.08, 8.32, 20.31], [1.47, 5.55, 20.31], [-1.0, 0.55, 20.49], [0.47, 6.09, 21.9], [-3.53, 2.78, 22.06], [-1.39, 5.53, 22.06], [-1.45, 3.6, 22.25], [-0.77, 0.83, 23.62], [-4.32, 5.71, 24.02], [-6.36, 2.77, 23.83], [-4.52, 3.39, 24.01], [-1.63, 3.16, 25.43], [-1.12, 5.35, 25.29], [-3.35, 2.41, 25.09], [0.63, 6.47, 26.02], [-0.06, 2.05, 48.47], [-0.05, 4.74, 48.07], [-2.2, 3.4, 47.54], [-0.08, 0.79, 47.0], [2.11, 6.31, 46.78], [-0.06, 2.56, 45.94], [-0.04, 5.4, 45.24], [-2.2, 3.6, 44.49], [-0.05, 3.63, 44.3], [2.1, 6.23, 43.5], [-0.08, 2.12, 43.09], [-0.04, 4.8, 42.71], [-10.74, 7.57, 41.26], [-2.2, 4.89, 40.89], [-0.06, 3.46, 40.47], [2.12, 6.4, 39.66], [-0.08, 0.84, 39.51], [-2.2, 2.67, 38.78], [2.11, 5.45, 37.95], [-0.05, 3.62, 37.22], [2.1, 3.62, 37.06], [-0.08, 0.68, 36.25], [-2.23, 2.12, 35.84], [-2.18, 4.8, 35.46], [-0.06, 2.03, 34.01], [-0.06, 4.89, 33.64], [-2.21, 3.47, 33.2], [-0.09, 0.85, 32.42], [2.11, 6.37, 32.26], [-0.03, 2.62, 31.49], [-0.02, 5.33, 30.78], [2.09, 3.55, 29.88], [-0.07, 3.55, 29.73], [-10.73, 6.22, 29.25], [-0.07, 1.96, 28.68], [-0.13, 4.78, 28.25], [-4.31, 7.59, 48.47], [-8.63, 4.74, 48.07], [-6.45, 8.94, 47.54], [-4.32, 6.33, 47.0], [-6.47, 6.31, 46.78], [-4.3, 8.1, 45.94], [-8.62, 5.4, 45.24], [-6.45, 9.14, 44.49], [-4.3, 9.17, 44.3], [-6.47, 6.23, 43.5], [-4.33, 7.67, 43.09], [-8.61, 4.8, 42.71], [-2.16, 7.57, 41.26], [-10.78, 4.89, 40.89], [-4.31, 9.0, 40.47], [-6.46, 6.4, 39.66], [-4.32, 6.39, 39.51], [-6.44, 8.22, 38.78], [-6.47, 5.45, 37.95], [-4.3, 9.16, 37.22], [-6.48, 3.62, 37.06], [-4.33, 6.23, 36.25], [-6.47, 7.67, 35.84], [-10.75, 4.8, 35.46], [-4.31, 7.57, 34.01], [-8.64, 4.89, 33.64], [-6.45, 9.02, 33.19], [-4.32, 6.41, 32.43], [-6.47, 6.38, 32.24], [-4.33, 8.18, 31.5], [-8.61, 5.34, 30.79], [-6.5, 3.56, 29.99], [-4.29, 9.14, 29.74], [-2.21, 6.15, 29.2], [-4.32, 7.52, 28.74], [-8.58, 4.82, 28.24], [-4.35, 2.05, 48.47], [-4.34, 4.74, 48.07], [-6.49, 3.4, 47.54], [-0.03, 6.33, 47.0], [-2.18, 6.31, 46.78], [-4.35, 2.56, 45.94], [-4.33, 5.4, 45.24], [-6.49, 3.6, 44.49], [-4.34, 3.63, 44.3], [-2.18, 6.23, 43.5], [-4.37, 2.12, 43.09], [-4.32, 4.8, 42.71], [-2.21, 2.03, 41.26], [-6.49, 4.89, 40.89], [-4.35, 3.46, 40.47], [-2.17, 6.4, 39.66], [-0.03, 6.39, 39.51], [-2.15, 8.22, 38.78], [-2.18, 5.45, 37.95], [-4.34, 3.62, 37.22], [-2.19, 3.62, 37.06], [-0.04, 6.23, 36.25], [-2.18, 7.67, 35.84], [-6.47, 4.8, 35.46], [-4.35, 2.03, 34.01], [-4.35, 4.89, 33.64], [-6.49, 3.47, 33.19], [-0.03, 6.39, 32.42], [-2.18, 6.37, 32.23], [-4.36, 2.64, 31.53], [-4.34, 5.34, 30.8], [-2.21, 3.51, 29.98], [-4.36, 3.55, 29.77], [2.09, 6.18, 29.11], [-4.41, 1.94, 28.74], [-4.32, 4.76, 28.28], [-8.6, 7.59, 48.47], [-8.59, 10.28, 48.07], [2.08, 3.4, 47.54], [-8.61, 6.33, 47.0], [-10.76, 6.31, 46.78], [-8.59, 8.1, 45.94], [-8.58, 10.94, 45.24], [2.09, 3.6, 44.49], [-8.59, 9.17, 44.3], [-10.76, 6.23, 43.5], [-8.62, 7.67, 43.09], [-8.57, 10.35, 42.71], [-6.45, 7.57, 41.26], [2.08, 4.89, 40.89], [-8.59, 9.0, 40.47], [-10.75, 6.4, 39.66], [-8.61, 6.39, 39.51], [-10.73, 8.22, 38.78], [-10.75, 5.45, 37.95], [-8.59, 9.16, 37.22], [-6.43, 9.17, 37.06], [-8.61, 6.23, 36.25], [-10.76, 7.67, 35.84], [2.11, 4.8, 35.46], [-8.6, 7.57, 34.01], [-8.59, 10.44, 33.64], [2.08, 3.47, 33.2], [-8.61, 6.41, 32.43], [-10.76, 6.36, 32.24], [-8.62, 8.17, 31.47], [-8.6, 10.88, 30.76], [-6.45, 9.12, 29.94], [-8.58, 9.14, 29.7], [-6.47, 6.19, 29.2], [-8.59, 7.53, 28.67], [-8.58, 10.38, 28.19]], "largest_force_eV_per_A": 0.061}, "run_times": ["structure search with the learned potential PET-MAD and D3 (276 atoms): 900 s on 16 vCPUs (AMD EPYC).", "r²SCAN+rVV10 potentials and edges of a bulk crystal in our DFT code, 2 runs (8 to 12 atoms): 5 to 6 s each on 16 vCPUs (AMD EPYC).", "HSE06 band edges of a bulk crystal in our DFT code, 2 runs (8 to 12 atoms): 9 to 31 s each on 16 vCPUs (AMD EPYC, Intel Xeon).", "r²SCAN+rVV10 relaxation of a slab in our DFT code (276 atoms): 814 s on 60 vCPUs (Intel Xeon).", "r²SCAN+rVV10 single point of a slab in our DFT code (276 atoms): 593 s on 60 vCPUs (Intel Xeon).", "r²SCAN+rVV10 relaxation of a slab in our DFT code, 2 runs (132 to 144 atoms): 130 to 262 s each on 16 vCPUs (AMD EPYC).", "r²SCAN+rVV10 single point of a slab in our DFT code, 2 runs (132 to 144 atoms): 66 to 122 s each on 16 vCPUs (AMD EPYC)."]}